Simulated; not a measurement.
{"material": "P6₃/mmc Lu(0001) on Pnma SrY₂O₄(100)", "family": "metals on semiconductors and insulators", "design": {"substrate": "SrY2O4", "film": "Lu", "fit": 1}, "method": "One abrupt interface between two stoichiometric slabs in vacuum, at 0 K, with the film strained to the substrate. Indices are on the axes of each space group's standard setting. Each crystal was relaxed beforehand in r²SCAN+rVV10 in VASP. The learned potential PET-MAD ranked its faces and endings, and with D3 chose the arrangement, and but for magnetic metals and some other magnets set the film's thinning and inner displacements and each slab's far face, which DFT holds as they are. r²SCAN+rVV10 in our DFT code (PAW, 480 eV, dipole correction) relaxed up to 6 Å on each side of the interface, and the same atoms of each slab alone, for up to three pairs of endings. The values are those of the pair with the highest work of separation less the cost of its two cuts, which is the potential's less what the bare slabs gain in DFT. Band edges are those of the unstrained bulk crystals in HSE06, plus any spin–orbit shift from r²SCAN in VASP, lined up by the atoms' potentials in each slab's middle, and followed to the interface along any field there.", "check_against_measurements": {"summary": "The barriers were compared with published measurements on 249 pairs, whatever face was measured and with a pair's two barriers related by its measured gap, and were 0.45 eV off for electrons and 0.53 for holes (root mean square), with the largest misses on wide gaps. Their differences between two substrates under one metal beat predicting none, though for electrons only narrowly without the gaps of over 5 eV, but those between two metals on one substrate didn't: they were 0.44 eV off against 0.38, though 70% of those measured at 0.2 eV or more had the right sign. The works were compared with those of 62 pairs, mostly from liquid drops on ceramics or glass and then raised by 28% (the median by which the solid metals' calculated surface energies exceed their liquids' measured surface tensions), and were 0.76 J/m² too high on average, most of all on nitrides, SiC and diamond, and their differences were worse than predicting none (1.04 against 0.54 J/m²). The dipole is unchecked. Where two metals' barriers were calculated to differ by 0.65 eV or more, the measured difference was typically a third of that, so a ranking of metals is the calculation's, and may not hold in real contacts. The 25 electron barriers that were calculated at 0.6 eV or less, with 1.5 eV or more for holes, were 0.5 eV too low on average. About a fifth of the library was added after this comparison: most of its magnets, ordered alloys and semimetals, every crystal of over 24 atoms, and those with Pr, Nd or a noble gas. Eleven electron barriers with those metals, seven of them Cr's, were then 0.77 eV off, or 0.43 without Cr on BN, which was 2.2 eV too low. Three more were stopped unfinished.", "properties": {"electron barrier": {"bar": "missed, with an error in a change of substrate of 0.63 eV, against a bar of 0.40 and 1.31 for predicting no change", "least_change_taken_as_resolved": "0.65 eV"}, "hole barrier": {"bar": "missed, with an error in a change of substrate of 0.80 eV, against a bar of 0.40 and 1.71 for predicting no change", "least_change_taken_as_resolved": "0.8 eV"}}, "failed": {"a barrier's change between two metals on one substrate": "an error of 0.44 eV, against a bar of 0.40 and 0.38 for predicting no change", "work of separation": "an error in a change of 1.04 J/m², against a bar of 0.45 and 0.54 for predicting no change"}}, "known_limit": "Against measurements of liquid metals on crystals with a gap, this method's works of separation did worse than predicting no change. They are those of ideal, clean faces, and can be many times the measured ones, above all on diamond, SiC and nitrides. Where our DFT code holds a lanthanide's 4f shell in the core, it uses pslibrary's PAW files with an added f projector. That projector was set by agreement with VASP, so a repeat in VASP isn't wholly independent.", "warnings": ["The 4f electrons of Lu are held in the core, as for a trivalent atom, by pslibrary's PAW files with an added f projector that was set by agreement with VASP.", "Only those faces of SrY₂O₄ that have small cells were tried, so it may have one of lower energy.", "Nothing tests how far the two crystals would react in time, or whether this interface could be grown. Other faces, endings or oxygen contents can give very different values."], "caution": "Some of these results are doubtful; see the notes after them.", "substrate": {"formula": "SrY2O4", "space_group": "Pnma", "lattice_lengths_A": [10.03, 3.404, 11.889], "face": "(100)", "cells_in_the_ending": 1, "outer_planes_before_relaxing": "Sr, O at 0.4 Å, O at 1.2 Å, Y₂O at 1.7 Å (the cut goes through a plane of Sr₂, and leaves it partly filled, with Sr)", "on_the_relaxed_bare_face": "each element's outermost atom lies at a depth of 0.0 Å for Sr, 0.2 Å for O and 1.4 Å for Y", "hse06_gap_eV": 5.3, "r2scan_rvv10_gap_without_spin_orbit_coupling_eV": 4.25, "spin_orbit_coupling_included": true, "bare_ionisation_energy_eV": 5.04, "bare_electron_affinity_eV": -0.26}, "film": {"formula": "Lu", "space_group": "P6_3/mmc", "lattice_lengths_A": [3.5, 3.5, 5.46], "face": "(0001)", "cells_in_the_ending": 1, "outer_planes_before_relaxing": "Lu, Lu at 2.7 Å", "note": "The lattice lengths are the unstrained crystal's, and the bare levels the strained film's.", "bare_work_function_eV": 3.78}, "fit": "4 cells of Lu(0001) on 1 of SrY₂O₄(100), with [11-20] along [010], in 40.5 Å² and 76 atoms; the film is strained by −1.9% and −2.7% in the plane and +1.6% along its normal", "values": {"electron_barrier_eV": 1.05, "hole_barrier_eV": 4.25, "work_of_separation_J_per_m2": 1.7, "shortest_distance_across_A": 2.07, "interface_dipole_eV": 2.99}, "standard_errors": {"electron_barrier_eV": 0.09, "hole_barrier_eV": 0.09, "interface_dipole_eV": 0.09}, "definitions": {"electron_barrier_eV": "The substrate's conduction edge less the Fermi level.", "hole_barrier_eV": "The Fermi level less the substrate's valence edge.", "work_of_separation_J_per_m2": "The energy to part the interface into two relaxed slabs, with the film still strained.", "shortest_distance_across_A": "The shortest distance between an atom of the substrate and one of the film.", "interface_dipole_eV": "How far joining raises the film's levels against the substrate's, from where a common vacuum level puts them.", "standard_errors": "Rough allowances for tied endings, a field in a slab, charge in r²SCAN's bands or a semimetal's gap on the k-mesh. They aren't statistical, and leave out the method's own error."}, "search": ["the learned potential PET-MAD, with D3's dispersion, relaxed 32 placings, and has a work of separation of 1.61 J/m² for this one", "SrY₂O₄ ends, before relaxing and in one cell of its face, in Sr, O at 0.4 Å, O at 1.2 Å, Y₂O at 1.7 Å (the cut goes through a plane of Sr₂, and leaves it partly filled, with Sr)", "Lu ends, before relaxing and in one cell of its face, in Lu, Lu at 2.7 Å"], "other_endings": [], "bonding": "shortest distance across 2.07 Å (Lu–O, the film's atom first); contacts within 1.17 times their covalent radii and 0.7 Å of both atoms' shortest: Lu–O 4.9 per nm² at 2.07–2.11 Å, Lu–Sr 2.5 per nm² at 3.16 Å, Lu–Y 4.9 per nm² at 3.94–3.95 Å", "structure": {"cell_A": [[3.404, 0.0, 0.0], [0.0, 11.888, 0.0], [0.0, 0.0, 46.08]], "symbols": "Sr O O Y Y O O O O Y Y O O Sr Sr O O Y Y O O O O Y Y O O Sr Sr O O Y Y O O O O Y Y O O Sr Sr O O Y Y O O O O Y Y O O Sr Lu Lu Lu Lu Lu Lu Lu Lu Lu Lu Lu Lu Lu Lu Lu Lu Lu Lu Lu Lu", "substrate_atoms": 56, "positions_from_the_learned_potential_A": [[2.56, 1.92, 6.67], [0.85, 3.63, 6.91], [0.85, 0.22, 7.57], [2.55, 4.66, 8.13], [2.55, 10.6, 8.29], [2.55, 6.8, 8.28], [0.85, 9.46, 8.91], [2.55, 2.53, 9.1], [0.85, 4.97, 9.7], [0.85, 1.36, 9.76], [0.85, 7.28, 9.57], [2.55, 11.65, 10.18], [2.55, 8.06, 11.08], [0.85, 10.02, 11.46], [2.55, 4.23, 11.45], [0.85, 2.06, 11.85], [0.85, 5.71, 12.7], [2.55, 1.33, 13.19], [2.55, 7.26, 13.19], [2.55, 10.97, 13.21], [0.85, 8.52, 13.82], [2.55, 3.37, 14.11], [0.85, 0.92, 14.72], [0.85, 4.63, 14.74], [0.85, 10.56, 14.74], [2.55, 6.18, 15.23], [2.55, 9.8, 16.09], [0.85, 7.73, 16.45], [2.55, 1.78, 16.5], [0.85, 3.86, 16.86], [0.85, 0.23, 17.71], [2.55, 4.62, 18.2], [2.55, 10.57, 18.21], [2.55, 6.87, 18.23], [0.85, 9.32, 18.83], [2.55, 2.57, 19.13], [0.85, 5.02, 19.73], [0.85, 1.31, 19.75], [0.85, 7.27, 19.76], [2.55, 11.66, 20.25], [2.55, 8.11, 21.06], [0.85, 10.18, 21.45], [2.55, 4.17, 21.46], [0.85, 1.98, 21.96], [0.85, 5.78, 22.65], [2.55, 1.43, 23.36], [2.55, 7.28, 23.1], [2.55, 11.06, 23.35], [0.85, 8.57, 23.8], [2.55, 3.55, 23.9], [0.85, 1.02, 24.99], [0.85, 4.64, 24.7], [0.85, 10.59, 24.79], [2.55, 6.2, 25.13], [2.55, 9.71, 26.12], [0.85, 7.67, 26.16], [0.87, 0.48, 39.41], [2.58, 1.49, 36.74], [0.87, 0.48, 33.98], [2.57, 1.47, 30.42], [0.87, 1.58, 27.07], [2.57, 3.46, 39.41], [0.87, 4.46, 36.74], [2.57, 3.45, 33.98], [0.87, 4.49, 31.15], [2.57, 4.41, 28.23], [0.87, 6.43, 39.41], [2.58, 7.43, 36.74], [0.87, 6.42, 33.98], [2.56, 7.46, 31.65], [0.87, 7.31, 29.23], [2.57, 9.4, 39.41], [0.87, 10.4, 36.74], [2.57, 9.39, 33.98], [0.86, 10.32, 31.11], [2.57, 10.38, 28.13]], "relaxed_positions_A": [[2.56, 1.92, 6.67], [0.85, 3.63, 6.91], [0.85, 0.22, 7.57], [2.55, 4.66, 8.13], [2.55, 10.6, 8.29], [2.55, 6.8, 8.28], [0.85, 9.46, 8.91], [2.55, 2.53, 9.1], [0.85, 4.97, 9.7], [0.85, 1.36, 9.76], [0.85, 7.28, 9.57], [2.55, 11.65, 10.18], [2.55, 8.06, 11.08], [0.85, 10.02, 11.46], [2.55, 4.23, 11.45], [0.85, 2.06, 11.85], [0.85, 5.71, 12.7], [2.55, 1.33, 13.19], [2.55, 7.26, 13.19], [2.55, 10.97, 13.21], [0.85, 8.52, 13.82], [2.55, 3.37, 14.11], [0.85, 0.92, 14.72], [0.85, 4.63, 14.74], [0.85, 10.56, 14.74], [2.55, 6.18, 15.23], [2.55, 9.8, 16.09], [0.85, 7.73, 16.45], [2.55, 1.78, 16.5], [0.85, 3.86, 16.86], [0.85, 0.23, 17.71], [2.55, 4.62, 18.2], [2.55, 10.57, 18.21], [2.55, 6.87, 18.23], [0.85, 9.32, 18.83], [2.55, 2.57, 19.13], [0.85, 5.02, 19.73], [0.85, 1.31, 19.75], [0.85, 7.27, 19.76], [2.55, 11.66, 20.25], [2.55, 8.11, 21.06], [0.85, 10.17, 21.45], [2.55, 4.15, 21.46], [0.85, 1.98, 21.95], [0.85, 5.78, 22.64], [2.56, 1.43, 23.38], [2.55, 7.28, 23.11], [2.56, 11.06, 23.34], [0.85, 8.57, 23.79], [2.55, 3.56, 23.88], [0.85, 1.01, 24.99], [0.85, 4.63, 24.7], [0.85, 10.59, 24.77], [2.55, 6.2, 25.11], [2.56, 9.77, 26.15], [0.85, 7.66, 26.19], [0.86, 0.49, 39.58], [2.57, 1.49, 36.91], [0.86, 0.49, 34.15], [2.56, 1.44, 30.44], [0.86, 1.59, 27.02], [2.56, 3.46, 39.58], [0.87, 4.47, 36.91], [2.56, 3.46, 34.15], [0.86, 4.49, 31.29], [2.56, 4.41, 28.25], [0.86, 6.43, 39.58], [2.57, 7.44, 36.91], [0.86, 6.43, 34.15], [2.56, 7.45, 31.81], [0.86, 7.27, 29.32], [2.56, 9.41, 39.58], [0.87, 10.41, 36.91], [2.56, 9.4, 34.15], [0.86, 10.31, 31.18], [2.56, 10.4, 28.13]], "largest_force_eV_per_A": 0.033}, "notes_on_the_results": {"warnings": ["The slab of SrY₂O₄ carries a field, by which its levels are put 0.59 eV lower at the interface than in its middle. The values are less sure for that.", "SrY₂O₄'s bare levels, and so the dipole, are those of its partly filled plane, and may be far from a real surface's. So may the line-up, where the crystals hardly bond.", "The joined cell has rearranged, moving an atom of Lu in Lu by 1.9 Å, and another search could end elsewhere.", "In the joined cell, through much of the slab of Lu, some distances between neighbours have changed by about 0.4 Å beyond any strain, so it may no longer have the structure that is named."]}, "run_times": ["structure search with the learned potential PET-MAD and D3 (76 atoms): 216 s on 16 vCPUs (AMD EPYC).", "r²SCAN+rVV10 potentials and edges of a bulk crystal in our DFT code (28 atoms): 9 s on 16 vCPUs (AMD EPYC).", "HSE06 band edges of a bulk crystal in our DFT code (28 atoms): 7 s on 60 vCPUs (AMD EPYC).", "r²SCAN+rVV10 relaxation of a slab in our DFT code, 2 runs (20 to 76 atoms): 52 to 1,475 s each on 16 vCPUs (AMD EPYC).", "r²SCAN+rVV10 single point of a slab in our DFT code, 2 runs (20 to 76 atoms): 63 to 2,275 s each on 16 vCPUs (AMD EPYC).", "r²SCAN+rVV10 relaxation of a slab in our DFT code (56 atoms): 54 s on 16 vCPUs (AMD EPYC).", "r²SCAN+rVV10 single point of a slab in our DFT code (56 atoms): 51 s on 16 vCPUs (AMD EPYC)."]}